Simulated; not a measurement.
{"reaction": "SiH2Cl2 + CH3SH → SiH2ClSCH3 + HCl", "what": "Protolysis in the gas: the CH3S of CH3SH takes the place of Cl on Si, and that leaves with its H.", "about": "One reaction of two uncharged molecules in the gas. The first is a precursor for atomic layer or chemical vapour deposition, a fragment of one or the product of its earlier exchanges, and the other a co-reactant, etchant, by-product or radical that it may meet. Such reactions run where doses overlap, and are only analogues of those on a surface. The reaction was listed by rule, so the same pair may react faster in another way, and its molecules may never have been made. Each is taken as a monomer, though some, such as BH3 and many of Al's, dimerise. Formulas show which atoms are joined, and no multiple bonds.", "method": {"program": "PySCF 2.15.1, in Gaussian basis sets with density fitting. Elements beyond Kr have scalar-relativistic core potentials, and lighter ones no relativity.", "search": "The learned potential OrbMol-v2 searched each molecule's shapes, conformers and spins. It sought the path from random guesses with the bonds half made, and by drawing the free molecules together, and followed each saddle down on both sides. Isomers of one complex are taken to interconvert freely.", "structures": "The lowest few forms of each molecule and the lowest path's saddles were relaxed in ωB97X-D3(BJ), in def2-TZVP with def2-SVP on C and H. So were that path's intermediates, and the reactants' complex and the deepest one where the potential binds them by over 34 kJ/mol, in one whole spin. That functional also gave the harmonic vibrations (by finite differences), the dipoles, the Mayer bond orders and the Hirshfeld charges, whose free atoms are spherical, spin-restricted Hartree–Fock ones.", "energies": "Single points on those structures in def2-TZVPD, with no counterpoise correction. ωB97M-V is the main method, and each molecule has the spin that is lowest in it. Open shells are unrestricted, and so is a singlet saddle, pair's complex or molecule with a partly filled d shell, where ωB97X-D3(BJ) finds that lower. Those states were tested for stability only in that functional, from which the others start. The d⁰ molecules of Cr, Ru and Os were tested too, unless a doubt says otherwise, but are taken as open shells only where all four functionals prefer that by 8 kJ/mol or more, since exact exchange favours it. Other singlet molecules are restricted and untested. r²SCAN has no exact exchange, and usually puts barriers too low. Spin–orbit coupling is left out, but for the levels of free O, OH and halogen atoms, which are from separate first-order PBE0 runs in our DFT code.", "CCSD(T)": "On restricted Hartree–Fock orbitals with a frozen core, in def2-TZVPP, plus MP2's change on going to def2-QZVPP. It isn't extrapolated to a complete basis. Transition metals' outer s and p shells, and the d shells of Ga to Br and In to I, are correlated in these valence bases with no counterpoise correction, which overbinds their saddles and complexes (by up to 26 kJ/mol, or 39%, in a few tests in MP2).", "thermal_terms": "Ideal gases at 1 bar, of rigid rotors with unscaled harmonic vibrations, each in one conformer. The entropy of modes under about 100 cm⁻¹ is damped by Grimme's formula. All the methods share these terms.", "rates": "Transition-state theory from the free reactants over each saddle, with Eckart's tunnelling. That is in series with their meeting, as hard spheres 5 Å across, and with the products' parting, by detailed balance with such a meeting (or for a single product, with its falling apart at kT/h). They're forward rates, in the limit of high pressure, with any complex in a steady state. An error of 10 kJ/mol changes one eightfold at 300 °C. The shared entropies' error can be tenfold too, and isn't in the spread."}, "known_errors": ["Against measurements on small molecules, ωB97M-V missed three of our five marks. Its reaction enthalpies are off by 7 kJ/mol on average (8%) in 27 cases with no transition metal, which passed, and by 20 (24%) in 14 with one, which missed. Its 16 rates of abstraction are off threefold on average, which passed. Its 12 other rates are off twentyfold, and their changes between like cases by 106%, which missed. The worst are its only two of transition metals: Ti(NMe2)4 with NH3 is ten million times too slow, for no known reason, and Fe(CO)4 with H2, which changes spin, 20,000 times too fast. Its 20 activation energies are off by 7 kJ/mol (42%), which missed. In that order CCSD(T), which lacks that Ti case, is off by 6%, 16%, elevenfold, eightfold and 21%. Four more cases have no calculated rate. Nearly all the rates are of silanes and germanes, and none is of Mo, W, Ru, Rh or Ir, nor of an exchange between centres, a silylation, an addition to an oxo or a transfer of O.", "In 47 random cases with a rate, most of them small, a separate search from other random starts gave one over ten times higher in 1 (2%), by 300,000 times, and over ten times lower in 2.", "DFT refines only the potential's lowest saddle for a stage, unless that fails. "], "molecules": {"SiH2Cl2": {"spin": "singlet", "reacting_bonds": ["Si–Cl 2.04 Å, order 1.18"], "charges_e": ["Si +0.35"], "dipole_D": 1.23, "symmetry_number": 2}, "CH3SH": {"spin": "singlet", "reacting_bonds": ["H–S 1.34 Å, order 0.98"], "dipole_D": 1.59, "symmetry_number": 1}, "SiH2ClSCH3": {"spin": "singlet", "reacting_bonds": ["Si–S 2.10 Å, order 1.20"], "charges_e": ["Si +0.30"], "dipole_D": 1.53, "symmetry_number": 1}, "HCl": {"spin": "singlet", "reacting_bonds": ["H–Cl 1.28 Å, order 0.99"], "dipole_D": 1.26, "symmetry_number": 1}}, "reaction_enthalpy_at_298_K_kJ_mol": {"ωB97M-V": 32.3, "PW6B95-D3(BJ)": 31.0, "PBE0-D3(BJ)": 27.4, "r²SCAN-D4": 30.4, "CCSD(T)": 30.5, "range": "4.9 kJ/mol, 16% of their mean size", "signs": "agree"}, "of_which_zero_point_kJ_mol": -4.0, "reaction_entropy_at_298_K_J_mol_K": -9.2, "ωB97M-V_reaction_free_energy_at_1_bar_kJ_mol": {"100 °C": 36.1, "200 °C": 37.3, "300 °C": 38.4, "400 °C": 39.5}, "paths": [{"whole_spin": "singlet", "tries": 192, "path": "The lowest found. A lower one may exist.", "stages": [{"saddle_between": "the reactants' complex and the products' complex, by descents in DFT", "imaginary_mode_cm-1": "469i", "enthalpy_over_the_free_reactants_at_298_K_kJ_mol": {"ωB97M-V": 96.9, "PW6B95-D3(BJ)": 89.0, "PBE0-D3(BJ)": 75.2, "r²SCAN-D4": 76.9, "CCSD(T)": 104.4, "range": "29.2 kJ/mol, 33% of their mean size", "signs": "agree"}, "of_which_zero_point_kJ_mol": -0.8, "entropy_at_298_K_J_mol_K": -160.6, "parting": ["Si–Cl 2.61 Å, order 0.48", "H–S 1.46 Å, order 0.69"], "forming": ["Si–S 2.23 Å, order 0.85", "H–Cl 1.78 Å, order 0.28"], "charge_on_the_first_reactants_atoms_e": -0.33, "structure_Å": "Cl 0.00 0.00 0.00; Si 1.82 -0.87 0.62; H 2.81 0.01 -0.02; H 1.55 -2.27 0.29; Cl 3.93 -1.95 1.70; C 0.44 -1.77 3.18; H -0.49 -1.61 2.62; H 0.24 -1.74 4.26; H 0.91 -2.72 2.90; S 1.56 -0.41 2.78; H 2.83 -1.12 2.84"}]}], "rates": {"°C": [100, 200, 300, 400], "log10_rate_constant_cm3_per_molecule_and_s": {"ωB97M-V": [-28.3, -25.3, -23.3, -21.9], "PW6B95-D3(BJ)": [-27.2, -24.5, -22.6, -21.3], "PBE0-D3(BJ)": [-25.3, -22.9, -21.4, -20.2], "r²SCAN-D4": [-25.5, -23.1, -21.5, -20.4], "CCSD(T)": [-29.4, -26.2, -24.0, -22.5], "range": [4.1, 3.3, 2.6, 2.3]}, "ωB97M-V_log10_chance_per_collision": [-18.9, -16.0, -14.0, -12.6], "ωB97M-V_limited_at_300_°C_by": "a saddle", "ωB97M-V_tunnelling_factor_at_the_highest_saddle": [1.2, 1.1, 1.1, 1.0]}, "doubts": ["Some of these results are doubtful; see the notes after them."], "notes_on_the_results": {"doubts": ["On the potential the singlet saddle's descent towards the reactants stops in a strained form, about 65 kJ/mol over them. The way between the two wasn't sought, so the barrier may be higher."]}, "run_times": ["search over shapes, conformers and spins, with the learned potential OrbMol-v2, 4 runs (2 to 9 atoms): 10 to 18 s each on 4 vCPUs (AMD EPYC, Intel Xeon).", "ωB97X-D3(BJ) relaxations and vibrations, and single points in four functionals, in PySCF, 4 runs (2 to 9 atoms): 8 to 360 s each on 4 vCPUs (AMD EPYC, Intel Xeon).", "search for a reaction's path, with the learned potential OrbMol-v2, 2 runs (11 atoms): 203 to 413 s each on 16 vCPUs (AMD EPYC).", "ωB97X-D3(BJ) saddle search and vibrations, and single points in four functionals, in PySCF (11 atoms): 1,239 s on 8 vCPUs (AMD EPYC).", "CCSD(T) in a triple-zeta basis, and MP2 in that and a quadruple-zeta one, in PySCF, 2 runs (9 to 11 atoms): 183 to 956 s each on 8 vCPUs (AMD EPYC).", "CCSD(T) in a triple-zeta basis, and MP2 in that and a quadruple-zeta one, in PySCF, 3 runs (2 to 6 atoms): 4 to 63 s each on 4 vCPUs (AMD EPYC)."]}